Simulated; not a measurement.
{"series": "Pairs of Nb on a site of Zr with a defect on a site of Zr in monoclinic ZrO2, at the charge -1", "what_changes": "the partner", "about": "These values are gathered from the members' own records, and the series may have further members that aren't given here. A pair of members is compared in the methods that have both. The methods disagree on it if two put it in opposite orders, each by more than any stated margin, and it's otherwise too close to tell if one is within that margin. Signs are counted likewise. A percentage is null where the mean size is within the margin. Agreement between methods doesn't show that they're right.", "quantities": [{"quantity": "the relaxation volume with the Fermi level tied to the valence band's edge, in Å³", "methods_and_checks": ["Plane-wave PAW DFT, from supercells' stresses, with each method on its own lattice. Against measurements, and as a share of their mean size, HSE06 missed the volumes of 12 dopants in Si, Ge, GaAs and diamond by 20% on average, the pressure shifts of 16 levels in Si, Ge, GaAs and InP by 19%, and the traceless dipoles of 6 defects in Si and diamond by 26%, with every clear sign right. Most of those levels' shifts are largely the band's own. No other host was checked, and so no oxide or nitride."], "members": [{"member": "Ca on a site of Zr", "HSE06": 3.2, "DD-r²SCAN": 4.0, "r²SCAN": 4.0}, {"member": "Ga on a site of Zr", "HSE06": -4.4, "DD-r²SCAN": -2.9, "r²SCAN": -2.9}, {"member": "Ge on a site of Zr", "HSE06": 3.9, "DD-r²SCAN": 6.1, "r²SCAN": 5.8}, {"member": "La on a site of Zr", "HSE06": 10.7, "DD-r²SCAN": 11.2, "r²SCAN": 11.2}, {"member": "Mg on a site of Zr", "HSE06": -4.1, "DD-r²SCAN": -3.2, "r²SCAN": -3.3}, {"member": "Sc on a site of Zr", "HSE06": -2.2, "DD-r²SCAN": -0.9, "r²SCAN": -1.1}, {"member": "Si on a site of Zr", "HSE06": 1.0, "DD-r²SCAN": 4.3, "r²SCAN": 3.8}, {"member": "Sr on a site of Zr", "HSE06": 9.1, "DD-r²SCAN": 9.3, "r²SCAN": 9.5}, {"member": "Y on a site of Zr", "HSE06": 4.0, "DD-r²SCAN": 5.1, "r²SCAN": 4.8, "HSEsol": 5.4}], "agreement": {"margin": 0.7, "all methods": {"on_each_member's_sign": {"agree": 9, "disagree": 0}, "on_each_pair's_order": {"agree": 32, "disagree": 0, "too_close_to_tell": 4}}, "DD-r²SCAN against HSE06": {"on_each_member's_sign": {"agree": 9, "disagree": 0}, "on_each_pair's_order": {"agree": 32, "disagree": 0, "too_close_to_tell": 4}, "mean_difference": 1.31, "mean_absolute_difference_as_percent_of_the_mean_size": 27.7, "mean_absolute_difference_in_changes_between_members_as_percent_of_their_mean_size": 16.7}, "r²SCAN against HSE06": {"on_each_member's_sign": {"agree": 9, "disagree": 0}, "on_each_pair's_order": {"agree": 32, "disagree": 0, "too_close_to_tell": 4}, "mean_difference": 1.18, "mean_absolute_difference_as_percent_of_the_mean_size": 24.9, "mean_absolute_difference_in_changes_between_members_as_percent_of_their_mean_size": 13.4}}}]}